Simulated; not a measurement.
{"property": "segregation of a dopant, solute or vacancy to a planar fault", "host": "W", "host_structure": "bcc", "fault": "coherent twin boundary on (1 1 2)", "guest": "Ge on a site of W", "series": ["Guests on sites of W at the coherent twin boundary on (1 1 2) in bcc W"], "definition": "A segregation energy is that of the cell with the guest at a site, less that with it at the reference, 9.1 Å from the fault's middle. A negative one means that the fault binds the guest. The crystal is mirrored across the boundary.", "method": "r²SCAN, with plane waves and PAW, in a fixed periodic cell of 168 sites, in which the faults lie 18 Å apart and the guest 9.0 Å from its images. The learned potential PET-MAD, which knows no charge, relaxed 15 starts, with the guest or its neighbours pushed off each site. r²SCAN relaxed every atom, from each ideal site, keeping each start's symmetry, with each grain's centre held sideways, and also the joint centre of the two twin planes. The plane waves faded out smoothly about a cutoff of 360 eV, with Gaussian smearing of 0.2 eV, and energies are taken to zero width. It was relaxed on 4×4×1 k-points, and its energy is on 7×7×2. The DFT code's search for lower electronic states ran on each final structure, on the coarser mesh, and included magnetic ones. PBEsol and RPBE repeated the main sites as single points on r²SCAN's structures, at 330 and 330 eV. The structures were scaled by 0.995 for PBEsol and 1.009 for RPBE, which brings the pure host to that functional's own volume. There is no spin–orbit coupling, and no vibration or temperature. Neighbours are listed out to 3.35 Å, or to 1.22 times the nearest one's distance if that is more.", "known_errors": "These segregation energies haven't been checked against measurements. Wider or longer cells, or denser k-meshes, moved the energies of ten substitutional solutes in nonmagnetic elemental metals by 0.005 eV (5%) on average, and at most by 0.02. Larger cells weren't tried in compounds. A search with three times the starts and no symmetry changed one of 13 cases drawn at random, none of them an interstitial, by over 0.01 eV. That was Ni in TiN, by 0.06, which can leave its site in several directions. A metal's expansion is an estimate, corrected by the finer mesh's stress and a guessed stiffness, and can differ by 0.05 Å from its relaxed structure's.", "segregation_energy_on_the_site_nearest_the_fault's_middle_eV": {"r2SCAN": -0.057, "PBEsol": -0.042, "RPBE": -0.046}, "agreement": "The methods agree on the sign. They span 0.015, or 31% of their mean size.", "lowest_site_near_the_fault": {"height_ang": -1.37, "segregation_energy_eV": {"r2SCAN": -0.451, "PBEsol": -0.388, "RPBE": -0.397}}, "sites": [{"height_ang": 0.0, "segregation_energy_eV": {"r2SCAN": -0.057, "PBEsol": -0.042, "RPBE": -0.046}, "r2SCAN": {"without_the_guest": {"neighbours_ang": "2 W at 2.744, 6 W at 2.787, 4 W at 3.190, 2 W at 3.215", "bader_charge_e": 0.02}, "neighbours_ang": "3 W at 2.765, 1 W at 2.772, 4 W at 2.795, 4 W at 3.166, 2 W at 3.236", "move_off_the_site_ang": 0.02, "bader_charge_e": -0.42, "segregation_on_the_coarser_mesh_eV": -0.072}}, {"height_ang": -1.37, "segregation_energy_eV": {"r2SCAN": -0.451, "PBEsol": -0.388, "RPBE": -0.397}, "r2SCAN": {"without_the_guest": {"neighbours_ang": "1 W at 2.721, 2 W at 2.729, 3 W at 2.743, 2 W at 2.788, 1 W at 3.154, 2 W at 3.161, 2 W at 3.190", "bader_charge_e": -0.02}, "neighbours_ang": "1 W at 2.699, 1 W at 2.710, 2 W at 2.730, 1 W at 2.768, 1 W at 2.788, 2 W at 2.818, 1 W at 3.091, 2 W at 3.126, 2 W at 3.197", "move_off_the_site_ang": 0.03, "bader_charge_e": -0.47, "segregation_on_the_coarser_mesh_eV": -0.466}}, {"height_ang": -2.63, "segregation_energy_eV": {"r2SCAN": 0.082}, "r2SCAN": {"without_the_guest": {"neighbours_ang": "2 W at 2.729, 3 W at 2.743, 2 W at 2.752, 1 W at 2.785, 4 W at 3.163, 1 W at 3.172, 1 W at 3.215", "bader_charge_e": 0.0}, "neighbours_ang": "2 W at 2.755, 2 W at 2.768, 1 W at 2.773, 2 W at 2.778, 1 W at 2.788, 2 W at 3.130, 2 W at 3.141, 1 W at 3.147, 1 W at 3.233", "move_off_the_site_ang": 0.01, "bader_charge_e": -0.44, "segregation_on_the_coarser_mesh_eV": 0.067}}, {"height_ang": -7.81, "segregation_energy_eV": {"r2SCAN": 0.013}, "r2SCAN": {"without_the_guest": {"neighbours_ang": "7 W at 2.745, 1 W at 2.749, 6 W at 3.170", "bader_charge_e": 0.0}, "neighbours_ang": "3 W at 2.766, 5 W at 2.770, 6 W at 3.148", "move_off_the_site_ang": 0.0, "bader_charge_e": -0.43, "segregation_on_the_coarser_mesh_eV": 0.019}}, {"height_ang": -9.11, "role": "the reference", "stands_at_eV": 0.0, "r2SCAN": {"without_the_guest": {"neighbours_ang": "8 W at 2.745, 6 W at 3.169", "bader_charge_e": 0.0}, "neighbours_ang": "4 W at 2.766, 4 W at 2.772, 6 W at 3.147", "move_off_the_site_ang": 0.0, "bader_charge_e": -0.43}}], "relaxation_volume_at_the_reference_from_the_cell's_pressure_r2SCAN_ang3": -1.5, "clean_fault_r2SCAN": {"energy_mJ_per_m2": 827, "expansion_along_the_normal_ang": 0.09, "volume_for_each_site_ang3": 16.0}, "perfect_crystal_r2SCAN": {"space_group": "Im-3m (229)", "unstrained_cell_to_which_the_indices_refer": {"a_ang": 3.169, "b_ang": 3.169, "c_ang": 3.169, "alpha": 90.0, "beta": 90.0, "gamma": 90.0}, "bulk_modulus_at_fixed_shape_and_sites_GPa": 319}, "structures_r2SCAN": {"about": "The atoms are those nearest the guest, in Å from it, with z along the fault's normal.", "cell_ang": [[0.0, -8.963, 0.0], [8.233, 4.482, 0.0], [0.0, 0.0, 36.425]], "at_a_height_of_0.0_ang": ["Ge 0.000 0.000 0.000", "W -0.865 0.000 -2.626", "W -0.865 0.000 2.626", "W -2.766 0.000 0.000", "W 2.772 0.000 0.000", "W 0.954 -2.242 -1.370", "W 0.954 -2.242 1.370", "W 0.954 2.242 -1.370", "W 0.954 2.242 1.370", "W -1.787 2.234 -1.356", "W -1.787 2.234 1.356", "W -1.787 -2.234 -1.356", "W -1.787 -2.234 1.356", "W 1.867 0.000 -2.643", "W 1.867 0.000 2.643", "W -3.625 0.000 -2.632", "W -3.625 0.000 2.632", "W 0.016 4.482 0.000", "W 0.049 -2.244 -3.935", "W 0.049 -2.244 3.935", "W 0.049 2.244 -3.935", "W 0.049 2.244 3.935", "W 3.697 -2.234 -1.368", "W 3.697 -2.234 1.368", "W 3.697 2.234 -1.368", "W 3.697 2.234 1.368"], "at_the_reference": ["Ge 0.000 0.000 0.000", "W -0.921 0.000 -2.606", "W 0.921 0.000 2.606", "W 2.768 0.000 -0.001", "W -2.768 0.000 0.001", "W -0.924 2.265 1.303", "W 0.924 2.265 -1.303", "W -0.924 -2.265 1.303", "W 0.924 -2.265 -1.303", "W -1.816 0.000 2.569", "W 1.816 0.000 -2.569", "W -1.821 2.224 -1.284", "W 1.821 2.224 1.284", "W -1.821 -2.224 -1.284", "W 1.821 -2.224 1.284", "W -3.655 -2.240 1.296", "W 3.655 2.240 -1.296", "W -3.655 2.240 1.296", "W 3.655 -2.240 -1.296", "W 0.000 -4.482 0.000", "W 0.003 2.244 3.882", "W -0.003 2.244 -3.882", "W 0.003 -2.244 3.882", "W -0.003 -2.244 -3.882", "W 3.668 0.000 2.586", "W -3.668 0.000 -2.586"]}, "run_times": ["r²SCAN relaxation of the perfect crystal, in the DFT code (1 atoms): 11 s on 8 vCPUs (AMD EPYC).", "a search of a boundary's structures on the learned potential PET-MAD (28 atoms): 39 s on 16 vCPUs (Intel Xeon).", "r²SCAN relaxation of a fault, with single points of it and of the perfect crystal, in the DFT code (28 atoms): 978 s on 16 vCPUs (AMD EPYC).", "a search of a guest's sites and forms on the learned potential PET-MAD (168 atoms): 62 s on 16 vCPUs (AMD EPYC).", "r²SCAN runs of the wide cell without a guest, in the DFT code, 2 runs (168 atoms): 120 to 742 s each on 16 vCPUs (AMD EPYC).", "r²SCAN relaxation and single point of a guest at one site, in the DFT code, 5 runs (168 atoms): 1,428 to 2,443 s each on 32 vCPUs (AMD EPYC, Intel Xeon).", "PBEsol search for the perfect crystal's volume, in the DFT code (1 atoms): 5 s on 8 vCPUs (AMD EPYC).", "PBEsol single points on r²SCAN's structures, in the DFT code, 3 runs (168 atoms): 1,124 to 2,501 s each on 16 vCPUs (AMD EPYC 9755, Intel Xeon, Intel Xeon 6975P-C).", "RPBE search for the perfect crystal's volume, in the DFT code (1 atoms): 5 s on 8 vCPUs (AMD EPYC).", "RPBE single points on r²SCAN's structures, in the DFT code, 3 runs (168 atoms): 854 to 1,961 s each on 16 vCPUs (AMD EPYC 9755, AMD EPYC 9R45, Intel Xeon 6975P-C)."]}